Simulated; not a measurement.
{"formula": "NiPS", "space_group": "Pbcn", "property": "Bader charges", "method": {"name": "r²SCAN+rVV10, with Bader's analysis of the density", "program": "our DFT code", "known_error": "In our tests on over 100 crystals, our DFT code's and VASP's mean charges of an element differed by 0.01 e in the median, and by about 0.3 e at most, in perchlorates, where our DFT code's match a calculation with all the electrons."}, "notes": ["A Bader charge is not an oxidation state: in a salt it's usually smaller, and in an alloy it also counts how the atoms share the space.", "Our own script averages the atoms' charges, and gives any maximum of the density on a bond between two like atoms of a non-metal or metalloid to those atoms."], "caution": "The crystal's structure or ground state is in some doubt; see the notes after the results.", "structure": {"cell": {"a": 12.76, "b": 5.399, "c": 5.436}, "sites": [["Ni", "8d", 0.1179, 0.2499, 0.1482], ["P", "8d", 0.0859, 0.1214, 0.7786], ["S", "8d", 0.1528, 0.375, 0.5215]], "relaxed_in": "r²SCAN+rVV10", "starting_structure": "a guess, made by putting other elements into another crystal's structure, and relaxing or resizing it with learned potentials"}, "values": {"mean_charges_e": {"Ni": 0.38, "P": 0.25, "S": -0.63}, "mean_basin_volumes_Å3": {"Ni": 12.2, "P": 14.7, "S": 19.8}}, "ground_state": {"method": "r²SCAN+rVV10", "program": "our DFT code", "energy_above_hull_meV_per_atom": 3, "magnetic_order": "none"}, "notes_on_the_results": {"notes": ["The remaining notes are on the crystal's structure and ground state.", "At its size, the gap in r²SCAN+rVV10 is typically 20 to 40% too narrow, by our tests, and can be under half the real one."]}, "run_times": {"this_property": ["Our DFT code, r²SCAN+rVV10 single point with Bader charges (24 atoms, 100 k-points): 23 s on 16 vCPUs (AMD EPYC)."]}}